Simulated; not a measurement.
{"material": "Pnma SrCaSn(100) on P4₂/mnm ZnSb₂O₆(101)", "family": "junctions of semiconductors and insulators", "design": {"substrate": "ZnSb2O6", "film": "SrCaSn", "fit": 1}, "method": "One abrupt interface between two stoichiometric slabs in vacuum, at 0 K, with the film strained to the substrate. Indices are on the axes of each space group's standard setting. Each crystal was relaxed beforehand in r²SCAN+rVV10 in VASP. The learned potential PET-MAD ranked its faces and endings, and with D3 chose the arrangement, and but for magnetic metals and some other magnets set the film's thinning and inner displacements and each slab's far face, which DFT holds as they are. r²SCAN+rVV10 in our DFT code (PAW, 480 eV, dipole correction) relaxed up to 6 Å on each side of the interface, and the same atoms of each slab alone, for up to three pairs of endings. The values are those of the pair with the highest work of separation less the cost of its two cuts, which is the potential's less what the bare slabs gain in DFT. Band edges are those of the unstrained bulk crystals in HSE06, plus any spin–orbit shift from r²SCAN in VASP, lined up by the atoms' potentials in each slab's middle, and followed to the interface along any field there.", "check_against_measurements": {"summary": "The valence offsets were compared with published measurements on 103 pairs, whatever face was measured, and the conduction offsets on 40, many of them derived from measured gaps. They were 0.91 and 0.93 eV off (root mean square). Half of the valence offsets were within 0.38 eV, but 19 missed by over 1 eV, and the worst by 3.9 eV. Sorted afterwards, those with a face that is said to be made neutral by a partly filled plane, or with a warning of a field, did no better than predicting no change, and those with a gap of over 6 eV were about 1.2 eV off. The work and the dipole are unchecked. About a fifth of the library was added after this comparison: most of its magnets, ordered alloys and semimetals, every crystal of over 24 atoms, and those with Pr, Nd or a noble gas.", "properties": {"valence offset": {"bar": "missed, with a mean error in a change of 0.92 eV, against a bar of 0.35 and 1.76 for predicting no change", "least_change_taken_as_resolved": "0.95 eV"}, "conduction offset": {"bar": "missed, with a mean error in a change of 0.70 eV, against a bar of 0.35 and 1.42 for predicting no change", "least_change_taken_as_resolved": "0.95 eV"}}}, "warnings": ["Nothing tests how far the two crystals would react in time, or whether this interface could be grown. Other faces, endings or oxygen contents can give very different values."], "caution": "Some of these results are doubtful; see the notes after them.", "substrate": {"formula": "ZnSb2O6", "space_group": "P4_2/mnm", "lattice_lengths_A": [4.668, 4.668, 9.299], "face": "(101)", "cells_in_the_ending": 1, "outer_planes_before_relaxing": "ZnO₂, Sb₂O₄ at 1.5 Å, Sb₂O₄ at 2.9 Å (the cut goes through a plane of Zn₂O₄, and leaves it partly filled, with ZnO₂)", "on_the_relaxed_bare_face": "each element's outermost atom lies at a depth of 0.0 Å for O, 0.4 Å for Zn and 1.6 Å for Sb", "hse06_gap_eV": 2.81, "r2scan_rvv10_gap_without_spin_orbit_coupling_eV": 1.65, "spin_orbit_coupling_included": true, "bare_ionisation_energy_eV": 9.01, "bare_electron_affinity_eV": 6.2}, "film": {"formula": "SrCaSn", "space_group": "Pnma", "lattice_lengths_A": [8.417, 5.141, 9.607], "face": "(100)", "cells_in_the_ending": 1, "outer_planes_before_relaxing": "Sr, Ca at 1.1 Å, Sn₂ at 1.9 Å, Ca at 2.8 Å", "on_the_relaxed_bare_face": "each element's outermost atom lies at a depth of 0.0 Å for Sr, 0.6 Å for Ca and 1.3 Å for Sn", "note": "The lattice lengths are the unstrained crystal's, and the bare levels the strained film's.", "hse06_gap_eV": 0.62, "r2scan_rvv10_gap_without_spin_orbit_coupling_eV": 0.57, "spin_orbit_coupling_included": true, "bare_ionisation_energy_eV": 2.32, "bare_electron_affinity_eV": 1.7}, "fit": "2 cells of SrCaSn(100) on 2 of ZnSb₂O₆(101), with [001] along [010], in 97.1 Å² and 252 atoms; the film is strained by +1.2% and −2.8% in the plane and +0.7% along its normal", "values": {"valence_offset_eV": 3.16, "conduction_offset_eV": 0.96, "work_of_separation_J_per_m2": 2.57, "shortest_distance_across_A": 2.06, "interface_dipole_eV": -3.53, "alignment": "a broken gap (type III), with the lower conduction edge in ZnSb₂O₆ and the higher valence edge in SrCaSn"}, "standard_errors": {"valence_offset_eV": 0.2, "conduction_offset_eV": 0.2, "interface_dipole_eV": 0.2}, "definitions": {"valence_offset_eV": "The film's valence edge less the substrate's.", "conduction_offset_eV": "The film's conduction edge less the substrate's.", "work_of_separation_J_per_m2": "The energy to part the interface into two relaxed slabs, with the film still strained.", "shortest_distance_across_A": "The shortest distance between an atom of the substrate and one of the film.", "interface_dipole_eV": "How far joining raises the film's levels against the substrate's, from where a common vacuum level puts them.", "standard_errors": "Rough allowances for tied endings, a field in a slab, charge in r²SCAN's bands or a semimetal's gap on the k-mesh. They aren't statistical, and leave out the method's own error."}, "search": ["the learned potential PET-MAD, with D3's dispersion, relaxed 32 placings, and has a work of separation of 2.73 J/m² for this one", "ZnSb₂O₆ ends, before relaxing and in one cell of its face, in ZnO₂, Sb₂O₄ at 1.5 Å, Sb₂O₄ at 2.9 Å (the cut goes through a plane of Zn₂O₄, and leaves it partly filled, with ZnO₂)", "SrCaSn ends, before relaxing and in one cell of its face, in Sr, Ca at 1.1 Å, Sn₂ at 1.9 Å, Ca at 2.8 Å"], "other_endings": [], "bonding": "shortest distance across 2.06 Å (Sn–O, the film's atom first); contacts within 1.17 times their covalent radii and 0.7 Å of both atoms' shortest: Sn–O 2.1 per nm² at 2.06–2.18 Å, Ca–O 8.2 per nm² at 2.14–2.39 Å, Sr–O 8.2 per nm² at 2.33–2.87 Å, Sn–Zn 1.0 per nm² at 2.68 Å, Ca–Zn 1.0 per nm² at 2.94 Å", "structure": {"cell_A": [[9.335, 0.0, 0.0], [0.0, 10.405, 0.0], [0.0, 0.0, 60.48]], "symbols": "O Zn O O O Sb Sb O O O O Sb Sb O O O O Zn Zn O O O O Sb Sb O O O O Sb Sb O O O O Zn Zn O O O O Sb Sb O O O O Sb Sb O O O O Zn Zn O O O O Sb Sb O O O O Sb Sb O O O O Zn Zn O O O O Sb Sb O O O O Sb Sb O O O Zn O O Zn O O O Sb Sb O O O O Sb Sb O O O O Zn Zn O O O O Sb Sb O O O O Sb Sb O O O O Zn Zn O O O O Sb Sb O O O O Sb Sb O O O O Zn Zn O O O O Sb Sb O O O O Sb Sb O O O O Zn Zn O O O O Sb Sb O O O O Sb Sb O O O Zn O Sr Ca Sn Sn Ca Sr Sr Ca Sn Sn Ca Sr Sr Ca Sn Sn Ca Sr Sr Ca Sn Sn Ca Sr Sr Ca Sn Sn Ca Sr Sr Ca Sn Sn Ca Sr Sr Ca Sn Sn Ca Sr Sr Ca Sn Sn Ca Sr Sr Ca Sn Sn Ca Sr Sr Ca Sn Sn Ca Sr Sr Ca Sn Sn Ca Sr Sr Ca Sn Sn Ca Sr", "substrate_atoms": 180, "positions_from_the_learned_potential_A": [[4.12, 0.26, 7.0], [0.16, 2.08, 7.41], [1.11, 3.72, 7.16], [3.28, 2.7, 8.57], [3.81, 7.93, 8.35], [9.25, 9.72, 8.58], [2.13, 4.41, 8.61], [1.39, 6.19, 8.62], [1.14, 0.91, 8.75], [3.37, 10.38, 9.93], [3.72, 5.13, 9.6], [9.33, 6.89, 9.82], [2.38, 1.68, 10.03], [1.4, 3.42, 10.14], [0.96, 8.68, 9.94], [3.75, 2.32, 11.29], [3.28, 7.45, 11.2], [9.32, 4.18, 11.36], [2.32, 9.29, 11.34], [0.92, 5.99, 11.39], [1.42, 0.76, 11.49], [3.21, 4.78, 12.62], [3.77, 9.97, 12.64], [0.0, 1.36, 12.73], [2.33, 6.56, 12.73], [1.4, 8.3, 12.89], [0.93, 3.1, 12.89], [3.26, 2.04, 13.96], [3.74, 7.24, 13.96], [0.0, 8.98, 14.13], [2.33, 3.78, 14.13], [1.45, 5.57, 14.22], [0.88, 0.36, 14.22], [3.74, 4.36, 15.4], [3.26, 9.56, 15.4], [0.0, 6.22, 15.51], [2.33, 1.01, 15.51], [0.93, 8.07, 15.62], [1.4, 2.87, 15.62], [3.22, 6.87, 16.81], [3.78, 1.66, 16.81], [0.0, 3.45, 16.9], [2.33, 8.66, 16.9], [1.4, 10.4, 17.07], [0.93, 5.2, 17.07], [3.26, 4.13, 18.13], [3.74, 9.33, 18.13], [0.0, 0.67, 18.3], [2.33, 5.87, 18.3], [1.45, 7.66, 18.39], [0.88, 2.46, 18.39], [3.74, 6.46, 19.58], [3.26, 1.25, 19.58], [0.0, 8.31, 19.68], [2.33, 3.11, 19.68], [0.93, 10.17, 19.79], [1.4, 4.96, 19.79], [3.22, 8.96, 20.98], [3.78, 3.76, 20.98], [0.0, 5.55, 21.07], [2.33, 0.35, 21.07], [1.4, 2.09, 21.24], [0.93, 7.29, 21.24], [3.26, 6.22, 22.3], [3.74, 1.02, 22.3], [0.01, 2.77, 22.44], [2.32, 7.97, 22.44], [1.45, 9.75, 22.59], [0.89, 4.56, 22.56], [3.71, 8.57, 23.76], [3.31, 3.38, 23.77], [9.23, 10.38, 23.82], [2.37, 5.2, 23.83], [0.93, 1.77, 23.91], [1.44, 7.05, 24.06], [3.36, 0.73, 25.2], [3.73, 5.88, 25.31], [0.08, 7.68, 25.33], [2.29, 2.44, 25.15], [1.21, 4.11, 25.19], [0.93, 9.49, 25.45], [3.47, 8.49, 26.55], [3.32, 3.26, 26.62], [0.14, 4.62, 26.77], [2.39, 10.1, 26.54], [1.4, 1.44, 26.67], [0.95, 7.37, 27.12], [3.3, 6.26, 29.17], [1.53, 6.3, 28.62], [2.5, 10.12, 28.5], [8.79, 0.26, 7.0], [4.83, 2.08, 7.41], [5.78, 3.72, 7.16], [7.95, 2.7, 8.57], [8.48, 7.93, 8.35], [4.59, 9.72, 8.58], [6.8, 4.41, 8.61], [6.06, 6.19, 8.62], [5.81, 0.91, 8.75], [8.03, 10.38, 9.93], [8.39, 5.13, 9.6], [4.66, 6.89, 9.82], [7.05, 1.68, 10.03], [6.07, 3.42, 10.14], [5.63, 8.68, 9.94], [8.41, 2.32, 11.29], [7.94, 7.45, 11.2], [4.65, 4.18, 11.36], [6.99, 9.29, 11.34], [5.59, 5.99, 11.39], [6.09, 0.76, 11.49], [7.88, 4.78, 12.62], [8.44, 9.97, 12.64], [4.67, 1.36, 12.73], [7.0, 6.56, 12.73], [6.07, 8.3, 12.89], [5.6, 3.1, 12.89], [7.93, 2.04, 13.96], [8.41, 7.24, 13.96], [4.67, 8.98, 14.13], [7.0, 3.78, 14.13], [6.12, 5.57, 14.22], [5.55, 0.36, 14.22], [8.41, 4.36, 15.4], [7.93, 9.56, 15.4], [4.67, 6.22, 15.51], [7.0, 1.01, 15.51], [5.6, 8.07, 15.62], [6.07, 2.87, 15.62], [7.89, 6.87, 16.81], [8.45, 1.66, 16.81], [4.67, 3.45, 16.9], [7.0, 8.66, 16.9], [6.07, 10.4, 17.07], [5.6, 5.2, 17.07], [7.93, 4.13, 18.13], [8.41, 9.33, 18.13], [4.67, 0.67, 18.3], [7.0, 5.87, 18.3], [6.12, 7.66, 18.39], [5.55, 2.46, 18.39], [8.41, 6.46, 19.58], [7.93, 1.25, 19.58], [4.67, 8.31, 19.68], [7.0, 3.11, 19.68], [5.6, 10.17, 19.79], [6.07, 4.96, 19.79], [7.89, 8.96, 20.98], [8.45, 3.76, 20.98], [4.67, 5.55, 21.07], [7.0, 0.35, 21.07], [6.07, 2.09, 21.24], [5.6, 7.29, 21.24], [7.93, 6.22, 22.3], [8.41, 1.02, 22.3], [4.67, 2.77, 22.43], [7.02, 7.96, 22.45], [6.15, 9.75, 22.59], [5.54, 4.56, 22.57], [8.43, 8.52, 23.8], [8.0, 3.41, 23.81], [4.69, 0.01, 23.78], [7.01, 5.2, 23.8], [5.61, 1.87, 23.94], [6.11, 7.03, 23.99], [7.83, 0.71, 25.25], [8.48, 5.91, 25.6], [4.68, 7.64, 25.19], [6.96, 2.5, 25.23], [6.04, 4.26, 25.37], [5.61, 9.43, 25.34], [8.02, 8.42, 26.52], [8.22, 3.13, 26.68], [4.67, 4.78, 26.74], [6.79, 10.2, 26.7], [6.0, 1.79, 26.8], [5.54, 6.88, 26.78], [7.81, 5.16, 28.53], [7.3, 6.76, 27.52], [7.05, 8.06, 29.0], [5.2, 0.34, 53.48], [9.07, 0.34, 52.83], [7.12, 2.94, 52.23], [2.5, 0.34, 51.54], [4.09, 2.94, 50.96], [0.53, 2.94, 49.96], [6.45, 0.34, 49.56], [2.82, 0.34, 48.41], [4.5, 2.94, 47.75], [9.16, 0.34, 47.45], [7.49, 2.93, 46.74], [1.8, 2.93, 45.65], [5.21, 0.33, 45.31], [8.85, 0.33, 44.21], [7.17, 2.92, 43.5], [2.51, 0.32, 43.21], [4.18, 2.93, 42.51], [0.54, 2.93, 41.41], [6.46, 0.33, 41.07], [2.82, 0.33, 39.97], [4.5, 2.94, 39.27], [9.16, 0.34, 38.97], [7.49, 2.93, 38.26], [1.8, 2.93, 37.17], [5.21, 0.33, 36.83], [8.85, 0.33, 35.73], [7.17, 2.92, 35.02], [2.51, 0.32, 34.74], [4.09, 2.93, 34.12], [0.63, 2.8, 32.84], [6.29, 0.59, 32.72], [2.73, 0.04, 30.84], [4.39, 2.79, 31.04], [8.9, 0.38, 30.91], [6.88, 3.01, 28.63], [2.12, 2.56, 28.65], [5.2, 5.54, 53.48], [9.07, 5.54, 52.83], [7.12, 8.14, 52.23], [2.5, 5.54, 51.54], [4.09, 8.14, 50.96], [0.53, 8.14, 49.96], [6.45, 5.54, 49.56], [2.82, 5.54, 48.41], [4.5, 8.14, 47.75], [9.16, 5.54, 47.45], [7.49, 8.13, 46.74], [1.8, 8.14, 45.65], [5.21, 5.53, 45.31], [8.85, 5.53, 44.21], [7.17, 8.13, 43.5], [2.51, 5.53, 43.21], [4.18, 8.14, 42.51], [0.54, 8.13, 41.41], [6.46, 5.54, 41.07], [2.82, 5.53, 39.97], [4.5, 8.14, 39.27], [9.16, 5.54, 38.97], [7.49, 8.13, 38.26], [1.8, 8.14, 37.17], [5.21, 5.53, 36.83], [8.85, 5.53, 35.73], [7.17, 8.13, 35.02], [2.51, 5.53, 34.74], [4.22, 8.12, 34.02], [0.56, 8.27, 33.09], [6.47, 5.17, 32.59], [2.93, 5.56, 31.15], [7.18, 8.17, 31.04], [8.93, 5.56, 30.31], [9.17, 8.85, 28.5], [4.58, 8.12, 28.69]], "relaxed_positions_A": [[4.12, 0.26, 7.0], [0.16, 2.08, 7.41], [1.11, 3.72, 7.16], [3.28, 2.7, 8.57], [3.81, 7.93, 8.35], [9.25, 9.72, 8.58], [2.13, 4.41, 8.61], [1.39, 6.19, 8.62], [1.14, 0.91, 8.75], [3.37, 10.38, 9.93], [3.72, 5.13, 9.6], [9.33, 6.89, 9.82], [2.38, 1.68, 10.03], [1.4, 3.42, 10.14], [0.96, 8.68, 9.94], [3.75, 2.32, 11.29], [3.28, 7.45, 11.2], [9.32, 4.18, 11.36], [2.32, 9.29, 11.34], [0.92, 5.99, 11.39], [1.42, 0.76, 11.49], [3.21, 4.78, 12.62], [3.77, 9.97, 12.64], [0.0, 1.36, 12.73], [2.33, 6.56, 12.73], [1.4, 8.3, 12.89], [0.93, 3.1, 12.89], [3.26, 2.04, 13.96], [3.74, 7.24, 13.96], [0.0, 8.98, 14.13], [2.33, 3.78, 14.13], [1.45, 5.57, 14.22], [0.88, 0.36, 14.22], [3.74, 4.36, 15.4], [3.26, 9.56, 15.4], [0.0, 6.22, 15.51], [2.33, 1.01, 15.51], [0.93, 8.07, 15.62], [1.4, 2.87, 15.62], [3.22, 6.87, 16.81], [3.78, 1.66, 16.81], [0.0, 3.45, 16.9], [2.33, 8.66, 16.9], [1.4, 10.4, 17.07], [0.93, 5.2, 17.07], [3.26, 4.13, 18.13], [3.74, 9.33, 18.13], [0.0, 0.67, 18.3], [2.33, 5.87, 18.3], [1.45, 7.66, 18.39], [0.88, 2.46, 18.39], [3.74, 6.46, 19.58], [3.26, 1.25, 19.58], [0.0, 8.31, 19.68], [2.33, 3.11, 19.68], [0.93, 10.17, 19.79], [1.4, 4.96, 19.79], [3.22, 8.96, 20.98], [3.78, 3.76, 20.98], [0.0, 5.55, 21.07], [2.33, 0.35, 21.07], [1.4, 2.09, 21.24], [0.93, 7.29, 21.24], [3.26, 6.22, 22.3], [3.74, 1.02, 22.3], [0.01, 2.77, 22.46], [2.32, 7.96, 22.46], [1.44, 9.75, 22.58], [0.9, 4.56, 22.55], [3.71, 8.56, 23.75], [3.31, 3.38, 23.76], [9.24, 10.39, 23.85], [2.37, 5.21, 23.85], [0.94, 1.77, 23.91], [1.43, 7.06, 24.05], [3.36, 0.75, 25.2], [3.73, 5.88, 25.33], [0.07, 7.68, 25.34], [2.29, 2.47, 25.16], [1.21, 4.11, 25.18], [0.93, 9.48, 25.48], [3.45, 8.49, 26.54], [3.33, 3.29, 26.62], [0.11, 4.63, 26.78], [2.4, 10.12, 26.56], [1.4, 1.45, 26.68], [0.92, 7.3, 27.11], [3.4, 6.17, 29.03], [1.59, 6.28, 28.62], [2.64, 10.17, 28.5], [8.79, 0.26, 7.0], [4.83, 2.08, 7.41], [5.78, 3.72, 7.16], [7.95, 2.7, 8.57], [8.48, 7.93, 8.35], [4.59, 9.72, 8.58], [6.8, 4.41, 8.61], [6.06, 6.19, 8.62], [5.81, 0.91, 8.75], [8.03, 10.38, 9.93], [8.39, 5.13, 9.6], [4.66, 6.89, 9.82], [7.05, 1.68, 10.03], [6.07, 3.42, 10.14], [5.63, 8.68, 9.94], [8.41, 2.32, 11.29], [7.94, 7.45, 11.2], [4.65, 4.18, 11.36], [6.99, 9.29, 11.34], [5.59, 5.99, 11.39], [6.09, 0.76, 11.49], [7.88, 4.78, 12.62], [8.44, 9.97, 12.64], [4.67, 1.36, 12.73], [7.0, 6.56, 12.73], [6.07, 8.3, 12.89], [5.6, 3.1, 12.89], [7.93, 2.04, 13.96], [8.41, 7.24, 13.96], [4.67, 8.98, 14.13], [7.0, 3.78, 14.13], [6.12, 5.57, 14.22], [5.55, 0.36, 14.22], [8.41, 4.36, 15.4], [7.93, 9.56, 15.4], [4.67, 6.22, 15.51], [7.0, 1.01, 15.51], [5.6, 8.07, 15.62], [6.07, 2.87, 15.62], [7.89, 6.87, 16.81], [8.45, 1.66, 16.81], [4.67, 3.45, 16.9], [7.0, 8.66, 16.9], [6.07, 10.4, 17.07], [5.6, 5.2, 17.07], [7.93, 4.13, 18.13], [8.41, 9.33, 18.13], [4.67, 0.67, 18.3], [7.0, 5.87, 18.3], [6.12, 7.66, 18.39], [5.55, 2.46, 18.39], [8.41, 6.46, 19.58], [7.93, 1.25, 19.58], [4.67, 8.31, 19.68], [7.0, 3.11, 19.68], [5.6, 10.17, 19.79], [6.07, 4.96, 19.79], [7.89, 8.96, 20.98], [8.45, 3.76, 20.98], [4.67, 5.55, 21.07], [7.0, 0.35, 21.07], [6.07, 2.09, 21.24], [5.6, 7.29, 21.24], [7.93, 6.22, 22.3], [8.41, 1.02, 22.3], [4.68, 2.77, 22.44], [7.02, 7.96, 22.47], [6.14, 9.75, 22.57], [5.56, 4.55, 22.56], [8.43, 8.52, 23.8], [7.99, 3.39, 23.8], [4.68, 0.01, 23.79], [7.02, 5.2, 23.83], [5.62, 1.87, 23.93], [6.09, 7.03, 23.98], [7.82, 0.69, 25.25], [8.47, 5.9, 25.56], [4.66, 7.65, 25.2], [6.96, 2.5, 25.23], [6.03, 4.25, 25.36], [5.61, 9.41, 25.31], [8.01, 8.42, 26.52], [8.22, 3.12, 26.66], [4.69, 4.8, 26.77], [6.77, 10.18, 26.69], [6.0, 1.77, 26.79], [5.54, 6.89, 26.79], [7.88, 5.13, 28.44], [7.28, 6.76, 27.55], [7.06, 8.05, 29.01], [5.22, 0.35, 53.45], [9.09, 0.36, 52.8], [7.14, 2.96, 52.2], [2.52, 0.35, 51.51], [4.11, 2.96, 50.94], [0.54, 2.95, 49.93], [6.47, 0.35, 49.53], [2.84, 0.35, 48.38], [4.51, 2.96, 47.72], [9.18, 0.35, 47.42], [7.51, 2.95, 46.72], [1.82, 2.95, 45.62], [5.23, 0.34, 45.28], [8.87, 0.35, 44.19], [7.19, 2.94, 43.48], [2.53, 0.34, 43.19], [4.2, 2.95, 42.48], [0.56, 2.94, 41.38], [6.48, 0.35, 41.04], [2.84, 0.35, 39.95], [4.51, 2.96, 39.24], [9.18, 0.35, 38.94], [7.51, 2.95, 38.24], [1.82, 2.95, 37.15], [5.23, 0.34, 36.8], [8.87, 0.35, 35.71], [7.19, 2.94, 35.0], [2.53, 0.34, 34.71], [4.12, 2.94, 34.08], [0.65, 2.83, 32.84], [6.32, 0.59, 32.7], [2.77, 0.07, 30.86], [4.47, 2.79, 31.0], [8.92, 0.46, 30.82], [6.91, 2.95, 28.64], [2.14, 2.59, 28.66], [5.22, 5.55, 53.45], [9.09, 5.56, 52.8], [7.14, 8.16, 52.2], [2.52, 5.56, 51.51], [4.11, 8.16, 50.94], [0.54, 8.16, 49.93], [6.47, 5.56, 49.53], [2.84, 5.56, 48.38], [4.51, 8.16, 47.72], [9.18, 5.55, 47.42], [7.51, 8.15, 46.72], [1.82, 8.15, 45.62], [5.23, 5.55, 45.28], [8.87, 5.55, 44.19], [7.19, 8.14, 43.48], [2.53, 5.54, 43.19], [4.2, 8.15, 42.48], [0.56, 8.15, 41.38], [6.48, 5.55, 41.04], [2.84, 5.55, 39.95], [4.51, 8.16, 39.24], [9.18, 5.55, 38.94], [7.51, 8.15, 38.24], [1.82, 8.15, 37.15], [5.23, 5.55, 36.8], [8.87, 5.55, 35.71], [7.19, 8.14, 35.0], [2.53, 5.54, 34.71], [4.24, 8.13, 33.91], [0.59, 8.3, 33.04], [6.52, 5.2, 32.61], [3.07, 5.57, 31.06], [7.22, 8.18, 31.06], [8.99, 5.46, 30.29], [9.16, 8.81, 28.52], [4.58, 8.16, 28.72]], "largest_force_eV_per_A": 0.037}, "notes_on_the_results": {"warnings": ["The slab of ZnSb₂O₆ carries a field, by which its levels are put 0.28 eV lower at the interface than in its middle. The values are less sure for that.", "ZnSb₂O₆'s bare levels, and so the dipole, are those of its partly filled plane, and may be far from a real surface's. So may the line-up, where the crystals hardly bond.", "In r²SCAN's narrower gaps the two crystals' bands overlap, so charge that passes between them may make the offsets too small.", "The joined cell has rearranged, moving an atom of O in ZnSb₂O₆ by 1.7 Å and an atom of Sr in SrCaSn by 2.8 Å, and another search could end elsewhere.", "The crystals have begun to react or mix, and the values include that. These atoms have lost at least half of their shortest bonds to their own crystal, and are bonded to the other: 1 O of ZnSb₂O₆ (from Sb to Ca), 1 Zn of ZnSb₂O₆ (from O to Sn), 1 O of ZnSb₂O₆ (from Zn to Ca) and 1 O of ZnSb₂O₆ (from Sb to Sn)."]}, "run_times": ["structure search with the learned potential PET-MAD and D3 (252 atoms): 1,373 s on 16 vCPUs (AMD EPYC).", "r²SCAN+rVV10 potentials and edges of a bulk crystal in our DFT code, 2 runs (12 to 18 atoms): 7 to 11 s each on 16 vCPUs (AMD EPYC).", "HSE06 band edges of a bulk crystal in our DFT code, 2 runs (12 to 18 atoms): 8 to 14 s each on 16 vCPUs (AMD EPYC).", "r²SCAN+rVV10 relaxation of a slab in our DFT code, 3 runs (72 to 252 atoms): 174 to 1,823 s each on 16 vCPUs (AMD EPYC, Intel Xeon).", "r²SCAN+rVV10 single point of a slab in our DFT code, 3 runs (72 to 252 atoms): 33 to 293 s each on 16 vCPUs (AMD EPYC, Intel Xeon)."]}